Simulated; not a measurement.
{"material": "P-3m1 CaZn₂As₂(0001) on R-3c Al₂O₃(0001)", "family": "junctions of semiconductors and insulators", "design": {"substrate": "Al2O3", "film": "CaZn2As2", "fit": 1}, "method": "One abrupt interface between two stoichiometric slabs in vacuum, at 0 K, with the film strained to the substrate. Indices are on the axes of each space group's standard setting. Each crystal was relaxed beforehand in r²SCAN+rVV10 in VASP. The learned potential PET-MAD ranked its faces and endings, and with D3 chose the arrangement, and but for magnetic metals and some other magnets set the film's thinning and inner displacements and each slab's far face, which DFT holds as they are. r²SCAN+rVV10 in our DFT code (PAW, 480 eV, dipole correction) relaxed up to 6 Å on each side of the interface, and the same atoms of each slab alone, for up to three pairs of endings. The values are those of the pair with the highest work of separation less the cost of its two cuts, which is the potential's less what the bare slabs gain in DFT. Band edges are those of the unstrained bulk crystals in HSE06, plus any spin–orbit shift from r²SCAN in VASP, lined up by the atoms' potentials in each slab's middle, and followed to the interface along any field there.", "check_against_measurements": {"summary": "The valence offsets were compared with published measurements on 103 pairs, whatever face was measured, and the conduction offsets on 40, many of them derived from measured gaps. They were 0.91 and 0.93 eV off (root mean square). Half of the valence offsets were within 0.38 eV, but 19 missed by over 1 eV, and the worst by 3.9 eV. Sorted afterwards, those with a face that is said to be made neutral by a partly filled plane, or with a warning of a field, did no better than predicting no change, and those with a gap of over 6 eV were about 1.2 eV off. The work and the dipole are unchecked. About a fifth of the library was added after this comparison: most of its magnets, ordered alloys and semimetals, every crystal of over 24 atoms, and those with Pr, Nd or a noble gas.", "properties": {"valence offset": {"bar": "missed, with a mean error in a change of 0.92 eV, against a bar of 0.35 and 1.76 for predicting no change", "least_change_taken_as_resolved": "0.95 eV"}, "conduction offset": {"bar": "missed, with a mean error in a change of 0.70 eV, against a bar of 0.35 and 1.42 for predicting no change", "least_change_taken_as_resolved": "0.95 eV"}}}, "known_limit": "Our DFT code often warns that a k-mesh, which is shifted off Γ, lacks the crystal's symmetry. For 107 bulk crystals with that warning, the HSE06 gaps were within 0.1 eV of VASP's. Its effect on the slabs is untested.", "warnings": ["Nothing tests how far the two crystals would react in time, or whether this interface could be grown. Other faces, endings or oxygen contents can give very different values."], "substrate": {"formula": "Al2O3", "space_group": "R-3c", "lattice_lengths_A": [4.749, 4.749, 12.952], "face": "(0001)", "cells_in_the_ending": 1, "outer_planes_before_relaxing": "Al, O₃ at 0.8 Å, Al at 1.7 Å, Al at 2.2 Å", "on_the_relaxed_bare_face": "each element's outermost atom lies at a depth of 0.0 Å for Al and 0.2 Å for O", "hse06_gap_eV": 8.2, "r2scan_rvv10_gap_without_spin_orbit_coupling_eV": 7.18, "spin_orbit_coupling_included": false, "bare_ionisation_energy_eV": 7.6, "bare_electron_affinity_eV": -0.6}, "film": {"formula": "CaZn2As2", "space_group": "P-3m1", "lattice_lengths_A": [4.134, 4.134, 6.963], "face": "(0001)", "cells_in_the_ending": 1, "outer_planes_before_relaxing": "Zn, As at 0.8 Å, Ca at 2.6 Å", "on_the_relaxed_bare_face": "each element's outermost atom lies at a depth of 0.0 Å for Zn, 0.4 Å for As and 2.3 Å for Ca", "note": "The lattice lengths are the unstrained crystal's, and the bare levels the strained film's.", "hse06_gap_eV": 1.21, "r2scan_rvv10_gap_without_spin_orbit_coupling_eV": 0.89, "spin_orbit_coupling_included": true, "bare_ionisation_energy_eV": 4.55, "bare_electron_affinity_eV": 3.33}, "fit": "4 cells of CaZn₂As₂(0001) on 3 of Al₂O₃(0001), with [2-1-10] along [10-10], in 58.6 Å² and 200 atoms; the film is strained by −0.5% and −0.5% in the plane and +0.4% along its normal", "values": {"valence_offset_eV": 3.34, "conduction_offset_eV": -3.64, "work_of_separation_J_per_m2": 1.06, "shortest_distance_across_A": 2.05, "interface_dipole_eV": 0.29, "alignment": "straddling (type I), with the lower conduction edge in CaZn₂As₂ and the higher valence edge in CaZn₂As₂"}, "standard_errors": {}, "definitions": {"valence_offset_eV": "The film's valence edge less the substrate's.", "conduction_offset_eV": "The film's conduction edge less the substrate's.", "work_of_separation_J_per_m2": "The energy to part the interface into two relaxed slabs, with the film still strained.", "shortest_distance_across_A": "The shortest distance between an atom of the substrate and one of the film.", "interface_dipole_eV": "How far joining raises the film's levels against the substrate's, from where a common vacuum level puts them."}, "search": ["the learned potential PET-MAD, with D3's dispersion, relaxed 32 placings, and has a work of separation of 1.07 J/m² for this one", "Al₂O₃ ends, before relaxing and in one cell of its face, in Al, O₃ at 0.8 Å, Al at 1.7 Å, Al at 2.2 Å", "CaZn₂As₂ ends, before relaxing and in one cell of its face, in Zn, As at 0.8 Å, Ca at 2.6 Å"], "other_endings": [], "bonding": "shortest distance across 2.05 Å (Zn–O, the film's atom first); contacts within 1.17 times their covalent radii and 0.7 Å of both atoms' shortest: Zn–O 5.1 per nm² at 2.05–2.06 Å, As–Al 5.1 per nm² at 2.52–2.53 Å", "structure": {"cell_A": [[0.0, 8.226, 0.0], [-7.124, -4.113, 0.0], [0.0, 0.0, 57.6]], "symbols": "Al O O O Al Al O O O Al Al O O O Al Al O O O Al Al O O O Al Al O O O Al Al O O O Al Al O O O Al Al O O O Al Al O O O Al Al O O O Al Al O O O Al Al O O O Al Al O O O Al Al O O O Al Al O O O Al Al O O O Al Al O O O Al Al O O O Al Al O O O Al Al O O O Al Al O O O Al Al O O O Al Al O O O Al Zn As Ca As Zn Zn As Ca As Zn Zn As Ca As Zn Zn As Ca As Zn Zn As Ca As Zn Zn As Ca As Zn Zn As Ca As Zn Zn As Ca As Zn Zn As Ca As Zn Zn As Ca As Zn Zn As Ca As Zn Zn As Ca As Zn Zn As Ca As Zn Zn As Ca As Zn Zn As Ca As Zn Zn As Ca As Zn", "substrate_atoms": 120, "positions_from_the_learned_potential_A": [[-4.75, 2.74, 7.1], [-3.95, 1.27, 7.29], [-3.87, 4.17, 7.29], [-1.68, 2.78, 7.29], [-2.37, 1.37, 8.18], [-7.12, 4.11, 8.44], [-3.11, 0.09, 9.44], [-0.9, 1.37, 9.44], [-3.11, 2.65, 9.44], [-4.75, 2.74, 10.32], [-2.37, 1.37, 10.77], [-4.02, 4.0, 11.62], [-6.2, 2.74, 11.62], [-4.02, 1.48, 11.62], [-2.37, 4.11, 12.46], [-4.75, 2.74, 12.94], [-3.1, 2.85, 13.78], [-5.67, 4.11, 13.78], [-0.73, 1.26, 13.78], [-2.37, 1.37, 14.62], [-4.75, 0.0, 15.1], [-1.65, 2.63, 15.94], [-3.83, 1.37, 15.94], [-1.65, 0.11, 15.94], [-4.75, 2.74, 16.77], [-2.37, 1.37, 17.26], [-5.48, 1.48, 18.09], [-3.29, 2.74, 18.09], [-5.48, 4.0, 18.09], [-2.38, 4.11, 18.93], [-4.75, 2.74, 19.42], [-4.02, 1.26, 20.32], [-3.83, 4.12, 20.25], [-1.65, 2.85, 20.25], [-2.36, 1.37, 21.19], [-4.75, 0.0, 21.63], [-3.12, 0.01, 22.55], [-0.9, 1.29, 22.29], [-3.07, 2.68, 22.42], [-4.71, 2.92, 22.96], [-7.12, -1.37, 7.1], [-6.32, -2.84, 7.29], [-6.25, 0.06, 7.29], [-4.05, -1.33, 7.29], [-4.75, 5.48, 8.18], [-2.37, 4.11, 8.44], [-5.49, 4.2, 9.44], [-3.27, 5.48, 9.44], [-5.49, -1.46, 9.44], [-7.12, -1.37, 10.32], [-4.75, -2.74, 10.77], [-6.4, -0.11, 11.62], [-1.45, 2.74, 11.62], [-6.4, -2.63, 11.62], [-4.75, -0.0, 12.46], [-7.12, -1.37, 12.94], [-5.48, -1.26, 13.78], [-0.92, 4.11, 13.78], [-3.1, 5.37, 13.78], [-4.75, 5.48, 14.62], [-7.12, 4.11, 15.1], [-4.02, -1.48, 15.94], [-6.2, -2.74, 15.94], [-4.02, 4.22, 15.94], [-0.0, 2.74, 16.77], [-4.75, 5.48, 17.26], [-0.73, 1.48, 18.09], [-5.67, -1.37, 18.09], [-0.73, 4.0, 18.09], [-4.75, 0.0, 18.96], [-0.0, 2.75, 19.42], [-6.37, -2.83, 20.22], [-6.2, 0.01, 20.32], [-4.03, -1.26, 20.33], [-4.75, 5.47, 21.2], [-7.12, -4.11, 21.45], [-5.55, 4.24, 22.28], [-3.26, 5.44, 22.42], [-5.55, -1.41, 22.56], [-0.17, 2.69, 22.96], [-2.37, -1.37, 7.1], [-1.57, 5.38, 7.29], [-1.5, 0.06, 7.29], [-6.43, 2.78, 7.29], [-7.12, 1.37, 8.18], [-4.75, -0.0, 8.44], [-0.74, 4.2, 9.44], [-5.65, 1.37, 9.44], [-0.74, 6.76, 9.44], [-2.37, 6.85, 10.32], [-0.0, 5.48, 10.77], [-1.65, -0.11, 11.62], [-3.83, -1.37, 11.62], [-1.65, 5.6, 11.62], [-0.0, 8.23, 12.46], [-2.37, 6.85, 12.94], [-0.73, 6.97, 13.78], [-3.29, -0.0, 13.78], [-5.48, 1.26, 13.78], [-0.0, 5.48, 14.62], [-2.37, 4.11, 15.1], [-6.4, 2.63, 15.94], [-1.45, 5.48, 15.94], [-6.4, 0.11, 15.94], [-2.37, 6.85, 16.77], [-7.12, 1.37, 17.26], [-3.1, 5.6, 18.09], [-0.92, 6.85, 18.09], [-3.1, -0.11, 18.09], [-0.0, 0.0, 18.9], [-2.38, 6.85, 19.42], [-1.64, 5.37, 20.25], [-1.49, 0.01, 20.21], [-6.39, 2.82, 20.21], [-0.01, 5.5, 21.19], [-2.37, 4.11, 21.52], [-0.78, 4.22, 22.42], [-5.57, 1.4, 22.56], [-0.67, 6.8, 22.29], [-2.24, 6.73, 22.96], [-1.18, 6.18, 50.5], [-2.37, 0.01, 50.12], [-3.55, -2.04, 48.17], [-1.18, 6.18, 46.37], [-2.37, 0.01, 45.59], [-1.18, 6.18, 43.78], [-2.37, 0.01, 43.0], [-3.56, -2.05, 41.19], [-1.18, 6.18, 39.38], [-2.37, 0.01, 38.6], [-1.18, 6.18, 36.79], [-2.37, 0.01, 36.01], [-3.56, -2.05, 34.2], [-1.18, 6.18, 32.39], [-2.37, 0.01, 31.61], [-1.18, 6.18, 29.8], [-2.35, 0.0, 29.03], [-3.61, -2.03, 27.28], [-1.42, 6.35, 25.31], [-2.76, 0.89, 24.37], [-1.18, 2.07, 50.5], [-2.37, 4.12, 50.12], [-3.55, 2.07, 48.17], [-1.18, 2.07, 46.37], [-2.37, 4.12, 45.59], [-1.18, 2.07, 43.78], [-2.37, 4.12, 43.0], [-3.56, 2.07, 41.19], [-1.18, 2.07, 39.38], [-2.37, 4.12, 38.6], [-1.18, 2.07, 36.79], [-2.37, 4.12, 36.01], [-3.56, 2.07, 34.2], [-1.18, 2.07, 32.39], [-2.37, 4.12, 31.61], [-1.18, 2.07, 29.8], [-2.37, 4.12, 29.02], [-3.54, 2.02, 27.28], [-0.93, 2.18, 25.31], [-2.38, 4.13, 25.17], [-4.74, 4.12, 50.5], [-5.93, -2.05, 50.12], [-7.11, -4.1, 48.17], [-4.74, 4.12, 46.37], [-5.93, -2.05, 45.59], [-4.75, 4.12, 43.78], [-5.93, -2.04, 43.0], [-7.12, -4.1, 41.19], [-4.74, 4.12, 39.38], [-5.93, -2.05, 38.6], [-4.75, 4.12, 36.79], [-5.93, -2.04, 36.01], [-7.12, -4.1, 34.2], [-4.74, 4.12, 32.39], [-5.93, -2.05, 31.61], [-4.75, 4.12, 29.8], [-5.95, -2.06, 29.03], [-7.12, -4.1, 27.11], [-4.78, 3.84, 25.31], [-4.99, -2.15, 24.39], [-4.74, 0.01, 50.5], [-5.93, 2.07, 50.12], [-7.11, 0.01, 48.17], [-4.74, 0.01, 46.37], [-5.93, 2.07, 45.59], [-4.75, 0.01, 43.78], [-5.93, 2.07, 43.0], [-7.12, 0.01, 41.19], [-4.74, 0.01, 39.38], [-5.93, 2.07, 38.6], [-4.75, 0.01, 36.79], [-5.93, 2.07, 36.01], [-7.12, 0.01, 34.2], [-4.74, 0.01, 32.39], [-5.93, 2.07, 31.61], [-4.75, 0.01, 29.8], [-5.93, 2.09, 29.03], [-7.09, 0.05, 27.28], [-4.75, 0.02, 25.54], [-6.52, 1.28, 24.36]], "relaxed_positions_A": [[-4.75, 2.74, 7.1], [-3.95, 1.27, 7.29], [-3.87, 4.17, 7.29], [-1.68, 2.78, 7.29], [-2.37, 1.37, 8.18], [-7.12, 4.11, 8.44], [-3.11, 0.09, 9.44], [-0.9, 1.37, 9.44], [-3.11, 2.65, 9.44], [-4.75, 2.74, 10.32], [-2.37, 1.37, 10.77], [-4.02, 4.0, 11.62], [-6.2, 2.74, 11.62], [-4.02, 1.48, 11.62], [-2.37, 4.11, 12.46], [-4.75, 2.74, 12.94], [-3.1, 2.85, 13.78], [-5.67, 4.11, 13.78], [-0.73, 1.26, 13.78], [-2.37, 1.37, 14.62], [-4.75, 0.0, 15.1], [-1.65, 2.63, 15.94], [-3.83, 1.37, 15.94], [-1.65, 0.11, 15.94], [-4.75, 2.74, 16.77], [-2.37, 1.37, 17.26], [-5.48, 1.48, 18.09], [-3.29, 2.74, 18.09], [-5.48, 4.0, 18.09], [-2.37, 4.11, 18.93], [-4.74, 2.74, 19.42], [-4.01, 1.26, 20.32], [-3.83, 4.12, 20.26], [-1.65, 2.85, 20.26], [-2.36, 1.37, 21.2], [-4.75, 0.0, 21.61], [-3.12, 0.02, 22.53], [-0.9, 1.29, 22.3], [-3.09, 2.68, 22.44], [-4.73, 2.91, 22.98], [-7.12, -1.37, 7.1], [-6.32, -2.84, 7.29], [-6.25, 0.06, 7.29], [-4.05, -1.33, 7.29], [-4.75, 5.48, 8.18], [-2.37, 4.11, 8.44], [-5.49, 4.2, 9.44], [-3.27, 5.48, 9.44], [-5.49, -1.46, 9.44], [-7.12, -1.37, 10.32], [-4.75, -2.74, 10.77], [-6.4, -0.11, 11.62], [-1.45, 2.74, 11.62], [-6.4, -2.63, 11.62], [-4.75, 0.0, 12.46], [-7.12, -1.37, 12.94], [-5.48, -1.26, 13.78], [-0.92, 4.11, 13.78], [-3.1, 5.37, 13.78], [-4.75, 5.48, 14.62], [-7.12, 4.11, 15.1], [-4.02, -1.48, 15.94], [-6.2, -2.74, 15.94], [-4.02, 4.22, 15.94], [0.0, 2.74, 16.77], [-4.75, 5.48, 17.26], [-0.73, 1.48, 18.09], [-5.67, -1.37, 18.09], [-0.73, 4.0, 18.09], [-4.75, 0.0, 18.95], [-0.0, 2.74, 19.42], [-6.37, -2.83, 20.22], [-6.21, 0.01, 20.32], [-4.03, -1.26, 20.32], [-4.76, 5.47, 21.2], [-7.12, -4.11, 21.46], [-5.55, 4.24, 22.3], [-3.26, 5.45, 22.44], [-5.54, -1.42, 22.53], [-0.16, 2.67, 22.98], [-2.37, -1.37, 7.1], [-1.57, 5.38, 7.29], [-1.5, 0.06, 7.29], [-6.43, 2.78, 7.29], [-7.12, 1.37, 8.18], [-4.75, -0.0, 8.44], [-0.74, 4.2, 9.44], [-5.65, 1.37, 9.44], [-0.74, 6.76, 9.44], [-2.37, 6.85, 10.32], [-0.0, 5.48, 10.77], [-1.65, -0.11, 11.62], [-3.83, -1.37, 11.62], [-1.65, 5.6, 11.62], [0.0, 8.23, 12.46], [-2.37, 6.85, 12.94], [-0.73, 6.97, 13.78], [-3.29, 0.0, 13.78], [-5.48, 1.26, 13.78], [0.0, 5.48, 14.62], [-2.37, 4.11, 15.1], [-6.4, 2.63, 15.94], [-1.45, 5.48, 15.94], [-6.4, 0.11, 15.94], [-2.37, 6.85, 16.77], [-7.12, 1.37, 17.26], [-3.1, 5.6, 18.09], [-0.92, 6.85, 18.09], [-3.1, -0.11, 18.09], [0.0, 0.0, 18.9], [-2.38, 6.85, 19.42], [-1.64, 5.37, 20.26], [-1.48, 0.01, 20.22], [-6.39, 2.82, 20.22], [-0.0, 5.5, 21.19], [-2.37, 4.11, 21.53], [-0.77, 4.22, 22.44], [-5.58, 1.4, 22.52], [-0.67, 6.8, 22.3], [-2.24, 6.76, 22.97], [-1.19, 6.18, 50.52], [-2.38, 0.01, 50.14], [-3.56, -2.04, 48.19], [-1.19, 6.18, 46.39], [-2.37, 0.01, 45.61], [-1.19, 6.18, 43.8], [-2.38, 0.01, 43.02], [-3.56, -2.04, 41.21], [-1.19, 6.18, 39.4], [-2.37, 0.01, 38.62], [-1.19, 6.18, 36.81], [-2.38, 0.01, 36.04], [-3.56, -2.04, 34.22], [-1.19, 6.18, 32.41], [-2.37, 0.01, 31.64], [-1.19, 6.18, 29.82], [-2.36, 0.0, 29.05], [-3.63, -2.05, 27.27], [-1.4, 6.34, 25.32], [-2.8, 0.96, 24.33], [-1.19, 2.07, 50.52], [-2.38, 4.12, 50.14], [-3.56, 2.07, 48.19], [-1.19, 2.07, 46.39], [-2.37, 4.13, 45.61], [-1.19, 2.07, 43.8], [-2.38, 4.13, 43.02], [-3.56, 2.07, 41.21], [-1.19, 2.07, 39.4], [-2.37, 4.13, 38.62], [-1.19, 2.07, 36.81], [-2.38, 4.13, 36.04], [-3.56, 2.07, 34.22], [-1.19, 2.07, 32.41], [-2.37, 4.13, 31.64], [-1.19, 2.07, 29.82], [-2.38, 4.13, 29.04], [-3.53, 2.01, 27.28], [-0.94, 2.16, 25.33], [-2.37, 4.12, 25.14], [-4.75, 4.12, 50.52], [-5.94, -2.04, 50.14], [-7.12, -4.1, 48.19], [-4.75, 4.12, 46.39], [-5.94, -2.04, 45.61], [-4.75, 4.12, 43.8], [-5.94, -2.04, 43.02], [-7.12, -4.1, 41.21], [-4.75, 4.12, 39.4], [-5.94, -2.04, 38.62], [-4.75, 4.12, 36.81], [-5.94, -2.04, 36.04], [-7.12, -4.1, 34.22], [-4.75, 4.12, 32.41], [-5.94, -2.04, 31.64], [-4.75, 4.12, 29.82], [-5.95, -2.05, 29.05], [-7.12, -4.1, 27.15], [-4.79, 3.84, 25.32], [-4.89, -2.18, 24.32], [-4.75, 0.01, 50.52], [-5.94, 2.07, 50.14], [-7.12, 0.02, 48.19], [-4.75, 0.01, 46.39], [-5.94, 2.07, 45.61], [-4.75, 0.01, 43.8], [-5.94, 2.07, 43.02], [-7.12, 0.01, 41.21], [-4.75, 0.01, 39.4], [-5.94, 2.07, 38.62], [-4.75, 0.01, 36.81], [-5.94, 2.07, 36.04], [-7.12, 0.01, 34.22], [-4.75, 0.01, 32.41], [-5.94, 2.07, 31.64], [-4.75, 0.01, 29.82], [-5.93, 2.09, 29.05], [-7.1, 0.07, 27.28], [-4.78, 0.01, 25.49], [-6.58, 1.22, 24.3]], "largest_force_eV_per_A": 0.037}, "run_times": ["structure search with the learned potential PET-MAD and D3 (200 atoms): 409 s on 16 vCPUs (AMD EPYC).", "r²SCAN+rVV10 potentials and edges of a bulk crystal in our DFT code, 2 runs (5 to 10 atoms): 8 s each on 16 vCPUs (AMD EPYC, Intel Xeon).", "HSE06 band edges of a bulk crystal in our DFT code, 2 runs (5 to 10 atoms): 12 to 20 s each on 16 vCPUs (Intel Xeon).", "r²SCAN+rVV10 relaxation of a slab in our DFT code, 3 runs (80 to 200 atoms): 42 to 495 s each on 16 vCPUs (AMD EPYC).", "r²SCAN+rVV10 single point of a slab in our DFT code, 3 runs (80 to 200 atoms): 63 to 969 s each on 16 vCPUs (AMD EPYC)."]}